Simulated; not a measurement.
{"property": "how strain changes a point defect's energies", "host": "SiGe ordered as zinc blende", "formula": "SiGe", "defect": "Ga on a site of Si paired with Sb on a site of Si", "symbol": "Ga_Si–Sb_Si", "method": "Plane-wave PAW DFT, in a supercell of 256 sites with one k-point away from Γ, Gaussian smearing of 0.01 eV and no symmetry, at 0 K and without vibrations, dispersion or spin–orbit coupling. Each charge starts from its own lowest site, structure and spin, which a search of many sites, rebonded shapes and random moves had found in r²SCAN and HSE06, without strain and with an older build. HSE06 relaxed the atoms to 0.005 eV/Å without strain, and to 0.01 at each strain of the series. DD-r²SCAN and r²SCAN each moved the atoms again, without strain. Each method has its own lattice and elastic constants, and its cutoff's middle is 390 eV in HSE06, 450 eV in DD-r²SCAN and 450 eV in r²SCAN. DD-r²SCAN is a dielectric-dependent global hybrid on r²SCAN, whose 7.7% of exact exchange is the inverse of r²SCAN's optical permittivity. G₀W₀ gives only the slope of the host's gap, on r²SCAN's orbitals and lattice and among 6×6×6 k-points. Each relaxed cell was searched for lower electronic states. A strained one starts from the unstrained structure and magnetic order, so another form may come lower under strain. Dipoles come from the stress less the perfect supercell's, averaged over the defect's own symmetry.", "known_error": "Against measurements, and as a share of their mean size, HSE06 missed the volumes of 12 dopants in Si, Ge, GaAs and diamond by 20% on average, the pressure shifts of 16 levels in Si, Ge, GaAs and InP by 19%, and the traceless dipoles of 6 defects in Si and diamond by 26%, with every clear sign right. Most of those levels' shifts are largely the band's own. No other host was checked, and so no oxide or nitride.", "definitions": "Strain and stress are positive in tension. The conventional cell's a lies along x and its b in the plane of x and y, and tensors are listed as xx, yy, zz, yz, xz and xy. The elastic dipole is minus the formation energy's slope in the strain, with the atoms' chemical potentials fixed. The relaxation volume is that energy's slope in the pressure, where 1 Å³ is 6.24 meV/GPa. It's the crystal's change of volume at a fixed number of sites. An atom's listed neighbours are only its nearest, and may leave out bonds that are over about a tenth longer. Under biaxial strain the crystal is a film on the named plane with a free face, and under uniaxial stress a bar along the named direction with free sides, both by linear elasticity. Slopes are for the printed orientation under each equivalent plane or direction. The series takes at each sign the one that lowers the energy most, as if the defect could turn.", "notes": [], "host_crystal": {"space_group": "F-43m", "a_b_c_Å": {"HSE06": [5.551, 5.551, 5.551], "DD-r²SCAN": [5.539, 5.539, 5.539], "r²SCAN": [5.547, 5.547, 5.547]}, "volume_per_atom_Å3": {"HSE06": 21.38, "DD-r²SCAN": 21.24, "r²SCAN": 21.33}, "bulk_modulus_GPa": {"HSE06": 85, "DD-r²SCAN": 87, "r²SCAN": 84}, "elastic_constants_in_HSE06_GPa": {"C11": 150, "C12": 53, "C44": 76}, "band_gap_eV": {"HSE06": 1.1, "DD-r²SCAN": 1.08, "r²SCAN": 0.77}, "gap_under_pressure_meV_per_GPa": {"HSE06": -17.6, "DD-r²SCAN": -16.5, "r²SCAN": -17.5, "G₀W₀": -11.4}}, "states": [{"charge": 0, "net_spin_μB": 0, "structure_in_HSE06": {"point_group_within_0.04_Å": "m", "in_words": "One Sb has 4 Ge at 2.60 to 2.62 Å, and lies on a site of Si, which in the perfect crystal has 4 neighbours at a mean 2.40 Å. One Ga has 4 Ge at 2.42 Å, and lies on a site of Si, which in the perfect crystal has 4 neighbours at a mean 2.40 Å.", "nearest_atoms_Å": ["Sb -1.41 -1.41 0.03", "Ga 1.41 1.41 -0.03", "Ge 2.78 -0.04 -1.40", "Ge -0.04 2.78 -1.40", "Ge 0.10 0.10 1.53", "Ge 2.79 2.79 1.42", "Ge -2.92 -2.92 1.51", "Ge 0.10 -2.91 -1.50", "Ge -2.91 0.10 -1.50"]}, "Bader_charges_and_volumes_in_HSE06": "Sb -0.07 e and 30.1 Å³; Ga +0.41 e and 18.2 Å³; the perfect host's Ge -0.29 e and 23.2 Å³; the perfect host's Si +0.29 e and 19.6 Å³", "elastic_dipole_eV": {"HSE06": [8.7, 8.7, 9.0, 0.0, 0.0, -0.1], "DD-r²SCAN": [8.7, 8.7, 8.9, 0.0, 0.0, -0.1], "r²SCAN": [8.5, 8.5, 8.8, 0.0, 0.0, -0.1]}, "relaxation_volume_Å3": {"HSE06": 16.5, "DD-r²SCAN": 16.1, "r²SCAN": 16.4}, "slopes_of_the_formation_energy": {"meV_per_%_of_biaxial_strain": {"(0 0 1)": {"HSE06": -111, "DD-r²SCAN": -111, "r²SCAN": -109}, "(0 1 0), (1 0 0)": {"HSE06": -115, "DD-r²SCAN": -115, "r²SCAN": -113}}, "meV_per_%_of_strain_under_uniaxial_stress": {"[1 1 0]": {"HSE06": -52, "DD-r²SCAN": -53, "r²SCAN": -52}, "[1 -1 0]": {"HSE06": -54, "DD-r²SCAN": -54, "r²SCAN": -53}, "[1 0 -1], [0 1 1], [0 1 -1], [1 0 1]": {"HSE06": -55, "DD-r²SCAN": -55, "r²SCAN": -55}}}}], "agreement_of_the_methods": "Each of the defect's volumes and slopes has 3 methods. Of the 6 that aren't close to zero, they agree on every sign, and their range is a median 1% of the largest size. With r²SCAN in a supercell of 512 sites with its own shape and k-point, the relaxation volume of the charge 0 is 16.4 Å³ against 16.4, which differs by 0% of the host's volume per atom. Its dipole's components change by up to 0.0 eV and its principal values by 0.0, of at most 8.8.", "series_in_HSE06": {"hydrostatic_pressure": {"volume_change_%": [-1.5, 0.0, 1.5], "pressure_GPa": [1.32, 0.0, -1.23], "band_gap_eV": [1.074, 1.096, 1.118], "charge_0": {"change_in_formation_energy_meV": [134, 0, -130], "mean_distance_from_Sb_to_its_4_nearest_Ge_Å": [2.6, 2.611, 2.625], "mean_distance_from_Ga_to_its_4_nearest_Ge_Å": [2.41, 2.422, 2.434]}}, "biaxial_strain_on_(0 0 1)_unless_another_is_named": {"strain_%": [-2.0, -1.0, 0.0, 1.0, 2.0], "stress_GPa": [-3.53, -1.71, 0.0, 1.6, 3.09], "volume_change_per_unit_strain": 1.29, "band_gap_eV": [0.855, 0.977, 1.096, 0.923, 0.755], "charge_0": {"plane": ["(0 0 1)", "(0 0 1)", null, "(0 1 0)", "(0 1 0)"], "change_in_formation_energy_meV": [221, 110, 0, -115, -230], "mean_distance_from_Sb_to_its_4_nearest_Ge_Å": [2.592, 2.602, 2.611, 2.622, 2.633], "mean_distance_from_Ga_to_its_4_nearest_Ge_Å": [2.402, 2.412, 2.422, 2.433, 2.444]}}, "uniaxial_stress_along_[1 1 0]_unless_another_is_named": {"strain_%": [-1.0, 0.0, 1.0], "stress_GPa": [-1.62, 0.0, 1.55], "volume_change_per_unit_strain": 0.62, "band_gap_eV": [0.991, 1.096, 1.006], "charge_0": {"direction": ["[1 1 0]", null, "[1 0 -1]"], "change_in_formation_energy_meV": [52, 0, -56], "mean_distance_from_Sb_to_its_4_nearest_Ge_Å": [2.607, 2.611, 2.617], "mean_distance_from_Ga_to_its_4_nearest_Ge_Å": [2.418, 2.422, 2.427]}}}, "run_times": ["HSE06 relaxation and search for lower states of the perfect supercell, in the DFT code (256 atoms): 55 s on one H200.", "HSE06 relaxation and search for lower states, in the DFT code (256 atoms): 74 s on one H100.", "HSE06 relaxations and searches for lower states under strain of the perfect supercell, in the DFT code, 4 runs (256 atoms): 92 to 180 s each on one H200.", "HSE06 relaxations and searches for lower states under strain of the perfect supercell, in the DFT code (256 atoms): 205 s on one H100.", "HSE06 relaxations and searches for lower states under strain, in the DFT code (256 atoms): 468 s on one H100.", "DD-r²SCAN relaxation and search for lower states of the perfect supercell, in the DFT code (256 atoms): 74 s on one H200.", "DD-r²SCAN relaxation and search for lower states, in the DFT code (256 atoms): 81 s on one H100.", "r²SCAN relaxation and search for lower states of the perfect supercell, in the DFT code, 2 runs (256 to 512 atoms): 131 to 1,737 s each on 32 vCPUs (AMD EPYC, AMD EPYC 9755).", "r²SCAN relaxation and search for lower states, in the DFT code, 2 runs (256 to 512 atoms): 195 to 1,567 s each on 32 vCPUs (AMD EPYC)."]}